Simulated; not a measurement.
{"formula": "K2SiS4", "space_group": "C2/m", "property": "relaxed structure and formation energy", "method": {"name": "r²SCAN+rVV10", "program": "dft"}, "notes": ["A learned potential took the relaxation's first steps, and DFT finished it. No distortion of lower symmetry was looked for, except any that an order of spins or orbitals brings, so the crystal may be unstable against one.", "The hull is built from a list of measured and predicted phases of these elements, in the same method. Most of those were relaxed by a learned potential and then loosely by DFT, which in a few left the potential's cell as it was.", "A label such as K1 counts that element's sites, in the structure's order.", "The formation energy is relative to bcc K, diamond Si and orthorhombic S₈.", "Our list of phases has no other structure of this formula, so none was compared.", "The gap in r²SCAN+rVV10 is typically 20 to 30% too narrow, by our tests."], "values": {"formation_energy_eV_per_atom": -1.12, "energy_above_hull_meV_per_atom": 2, "cohesive_energy_eV_per_atom": 3.83, "band_gap_eV": 2.64, "gap_is_direct": false, "least_direct_gap_eV": 2.68, "density_g_per_cm3": 2.15, "volume_Å3_per_atom": 25.92, "magnetic_order": "none", "dimensions_of_bonding": 3, "is_polar": false, "nearest_neighbours_Å": {"Si–S": 2.05, "S–S": 2.1, "K–S": 3.14}, "neighbours": {"K1": "9 S at 3.14 to 3.51 Å", "K2": "9 S at 3.28 to 3.53 Å", "Si": "4 S (1 at 2.05, 1 at 2.07 and 2 at 2.18 Å) [SiS₄ tetrahedron, angles 99 to 126°]", "S1": "1 Si at 2.07 Å and 5 K at 3.14 to 3.53 Å", "S2": "1 Si at 2.05 Å and 5 K (1 at 3.28, 2 at 3.29 and 2 at 3.50 Å)", "S3": "1 S at 2.10 Å, 1 Si at 2.18 Å (S–S–Si 104°) and 4 K at 3.31 to 3.51 Å"}, "shortest_distances_of_other_pairs_Å": {"K–Si": 3.57}, "lowest_mixture_of_other_formulas": [{"formula": "K2SiS3", "space_group": "C2/m", "share_of_atoms": 0.857, "formation_energy_eV_per_atom": -1.309, "structure_is_by_analogy": true}, {"formula": "S", "share_of_atoms": 0.143}], "energy_above_that_mixture_meV_per_atom": 2}, "structure": {"cell": {"a": 13.649, "b": 6.936, "c": 9.084, "beta": 122.44}, "sites": [["K", "4i", 0.089, 0, 0.3506], ["K", "4i", 0.3413, 0, 0.2079], ["Si", "4i", 0.3383, 0, 0.7856], ["S", "4i", 0.1749, 0, 0.7475], ["S", "4i", 0.3741, 0, 0.5928], ["S", "8j", 0.0879, 0.2522, 0.0401]], "relaxed_in": "r²SCAN+rVV10", "before_relaxation": {"source": "a guess, made by putting other elements into another crystal's structure, and relaxing or resizing it with learned potentials", "space_group": "C2/m", "cell": {"a": 13.686, "b": 7.011, "c": 9.22, "beta": 122}, "sites": [["K", "4i", 0.0922, 0, 0.3547], ["K", "4i", 0.3406, 0, 0.2053], ["Si", "4i", 0.3401, 0, 0.7871], ["S", "4i", 0.1761, 0, 0.7466], ["S", "4i", 0.3757, 0, 0.5965], ["S", "8j", 0.0879, 0.2544, 0.0417]]}}, "notes_on_the_results": {"notes": ["The relaxed crystal is itself among the listed phases, one built by analogy with a form of Cs₂GeS₄.", "No moments survive from a start with parallel spins.", "The band gap is indirect, from Γ to the zone-boundary point k = (1, 0, −0.5). The least direct gap lies at the zone-boundary point k = (1, 0, −0.5). Here k is in the reciprocal axes of the conventional cell."], "on_the_method": {"known_error": "On compounds with a large volume per atom in our tests, it missed measured formation enthalpies by 0.06 eV per atom and volumes by 1.7% on average. Its competing phases and elements may have used any of our builds. Put on one zero, their energies agreed within 0.13 meV per atom in nine of ten, but about one magnetic run in fifty ended in another state."}}, "run_times": {"relaxation_and_ground_state": ["The learned potential PET-MAD, first guess at the structure, which DFT may not use (14 atoms): 12 s on 4 vCPUs (AMD EPYC).", "r²SCAN+rVV10 single point (14 atoms, 30 k-points, spin-polarised): 27 s on 4 vCPUs (Intel Xeon).", "r²SCAN+rVV10 single point (14 atoms, 108 k-points): 6 s on 16 vCPUs (Intel Xeon).", "r²SCAN+rVV10 relaxation (14 atoms, 30 k-points, 8 steps): 10 s on 16 vCPUs (Intel Xeon).", "r²SCAN+rVV10 single point with band energies, 2 runs (14 atoms, 30 k-points): 6 s (bands at 28 k-points) and 11 s (bands at 73 k-points) on 16 vCPUs (Intel Xeon).", "Together these used 11 vCPU-minutes."]}}